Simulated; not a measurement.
{"subject": "Segregation of Mo to the Σ3 (111)[1-10] symmetric tilt boundary of Rh (fcc)", "series": ["Guests at the Σ3 (111)[1-10] symmetric tilt boundary of Rh (fcc), in which the guest changes", "Mo at the grain boundaries of Rh (fcc), in which the boundary changes", "Mo at the Σ3 (111)[1-10] symmetric tilt boundary of fcc metals, in which the host changes"], "method": "Plane-wave PAW r²SCAN, at a cutoff of 450 eV, with no spin–orbit coupling, zero-point energy or entropy. The periodic cell has 144 sites and one guest for every 0.75 nm² of the boundary, 9.3 Å from its images. Its size is fixed, and its second boundary, whose atoms are held, is 13.2 Å away. The learned potential PET-MAD proposed forms at the boundary from 15 starts. r²SCAN relaxed 2 of those forms, mostly the likeliest to be lowest. The perfect crystal, in a cell of 108 sites, was searched likewise. The starts had the guest both on sites and in holes, and an atom that it replaces goes to the perfect crystal. A guest beside a vacancy wasn't tried, and a large one may lie lower there. Relaxations ran to 0.015 eV/Å, looser than the program's default, on 6 k-points with a Gaussian smearing of 0.25 eV. Each energy is a single point on 30 k-points, at a smearing of 0.15 eV, with a search for lower electronic states, extrapolated to no smearing. In those the program solves a few k-points and interpolates to the rest, which isn't its default, and the search's trials take a coarser mesh. The other cells' meshes are about as dense. The other methods are such single points on r²SCAN's lowest structures, scaled to their own volume of Rh: PBEsol (360 eV, lengths × 0.9943) and RPBE (360 eV, lengths × 1.0142). Neighbours are an element's atoms up to 1.25 times as far as its nearest. A segregation energy is a form's energy less that of the guest's lowest form in the perfect crystal, so a negative one means that the boundary binds it. Whether the guest would dissolve or precipitate isn't tested.", "known_errors": "In our tests on 14 cases in metals, twice the area moved the lowest segregation energy by 0.04 eV on average (6% of the mean size, and at most 0.20 eV), and the change in the work of separation by 0.05 eV on average (5% of the mean size, and at most 0.39 eV). Harder searches on other potentials found a form over 0.05 eV lower, in the bulk or at the boundary, in none of 40 random cases, and on the faces in 1 of 40.", "lab_check": "This sort missed its lab check, of segregation energies in metals. Differences between guests' enthalpies in one metal were off by 0.43 eV, or 139% of their measured size. The median of three of our higher-energy boundaries stood for a polycrystal. Ours is the lowest site's energy at 0 K, while a measurement is made hot, and averages over many sites.", "clean_boundary": {"method": "r²SCAN", "crystal": "fcc", "sigma": 3, "disorientation_deg": 60.0, "energy_J_m2": 0.133, "excess_volume_A": 0.0, "work_of_separation_J_m2": 4.39, "roomiest_hole_radius_A": 1.9, "roomiest_hole_radius_in_the_bulk_A": 1.9, "repeat_in_coincidence_cells": 1, "found_by": "A search of 3,485 trials on interatomic potentials, ranked by the learned PET-MAD, varied the grains' slide, the boundary's number of atoms and its repeat, at the crystal's composition. r²SCAN relaxed the lowest candidates, and this is the lowest of those that ended soundly, or the simplest that ties with it."}, "in_the_perfect_crystal": [{"form": "in place of Rh", "r²SCAN": {"site_without_the_guest": {"neighbours": "12 Rh at a mean 2.69 Å", "Voronoi_volume_A3": 13.7}, "guest_to_neighbours_A": {"Rh": [2.67, 2.67, 2.67, 2.67, 2.67, 2.67, 2.67, 2.67, 2.67, 2.67, 2.67, 2.67]}, "guest_Voronoi_volume_A3": 13.5, "largest_move_of_the_host_A": 0.03, "guest_Bader_charge_e": 1.08}}], "at_the_boundary": [{"form": "in place of Rh, 2.2 Å from the plane", "such_places_per_nm2": 31.98, "r²SCAN": {"site_without_the_guest": {"neighbours": "12 Rh at a mean 2.69 Å", "Voronoi_volume_A3": 13.7}, "guest_to_neighbours_A": {"Rh": [2.66, 2.66, 2.66, 2.66, 2.66, 2.66, 2.67, 2.67, 2.67, 2.69, 2.69, 2.69]}, "guest_Voronoi_volume_A3": 13.5, "largest_move_of_the_host_A": 0.03, "guest_Bader_charge_e": 1.08, "segregation_energy_eV": -0.06}}, {"form": "in place of Rh, on the plane", "such_places_per_nm2": 15.99, "r²SCAN": {"site_without_the_guest": {"neighbours": "12 Rh at a mean 2.69 Å", "Voronoi_volume_A3": 13.8}, "guest_to_neighbours_A": {"Rh": [2.66, 2.66, 2.66, 2.66, 2.66, 2.66, 2.68, 2.68, 2.68, 2.68, 2.68, 2.68]}, "guest_Voronoi_volume_A3": 13.5, "largest_move_of_the_host_A": 0.03, "guest_Bader_charge_e": 1.07, "segregation_energy_eV": -0.04}}], "lowest_form": {"segregation_energy_eV": {"r²SCAN": -0.06, "PBEsol": -0.06, "RPBE": -0.05}, "agreement": "In r²SCAN and PBEsol the boundary binds the guest. In RPBE the value is within 0.05 eV of zero. They span 0.01 eV, or 17% of the largest."}, "cohesion": {"method": "The cell is parted at the weakest cut that was found for the clean boundary (others may be as weak) by 13 Å of vacuum, with a dipole correction, and relaxed. The change in the work of separation is the guest's energy on the faces less that in its lowest form at the boundary (Rice and Wang's measure), so a positive one strengthens it and a negative one embrittles it. This is ideal brittle parting, with no plasticity, and it matters only as far as the guest gathers there. r²SCAN relaxed 1 of the potential's forms on the faces.", "lab_check": "This sort passed its lab check, of the sign of a guest's effect on cohesion in metals. Most of those measurements are loose, and the size of the change is unchecked.", "doubts": ["Some of these results are doubtful; see the notes after them."], "with_the_guest_in_its_lowest_form_on_or_just_under_either_face": {"form": "in place of Rh, 2.1 Å beneath the outermost plane of a face", "r²SCAN": {"site_without_the_guest": {"neighbours": "12 Rh at a mean 2.68 Å", "Voronoi_volume_A3": 13.5}, "guest_to_neighbours_A": {"Rh": [2.59, 2.59, 2.59, 2.66, 2.66, 2.66, 2.66, 2.66, 2.66, 2.73, 2.73, 2.73]}, "guest_Voronoi_volume_A3": 13.3, "largest_move_of_the_host_A": 0.04, "guest_Bader_charge_e": 1.13, "change_in_work_function_eV": -0.05, "segregation_energy_eV": -0.34}, "change_in_work_of_separation_eV_per_guest": {"r²SCAN": -0.27, "PBEsol": -0.26, "RPBE": -0.27}, "at_this_coverage": {"r²SCAN": {"J_m2": -0.06, "percent_of_the_clean_work": -1.3}}, "agreement": "The methods agree on the sign. In r²SCAN, PBEsol and RPBE it lowers the work of separation of the boundary. They span 0.01 eV, or 4% of the largest."}, "with_the_guest_left_where_that_cut_finds_it": "the same form", "notes_on_the_results": {"doubts": ["In r²SCAN, on the faces, the cell without the guest is magnetic, which may be an artefact."]}}, "structure": {"about": "The lowest form at the boundary, relaxed in r²SCAN, in Å, from the guest outwards. The boundary is normal to z.", "cell": [[8.062, 4.655, 0.0], [-8.062, 4.655, 0.0], [0.0, 0.0, 26.337]], "atoms": "Mo 0.00 0.00 0.00; Rh 1.35 -0.78 2.16; Rh 0.00 1.56 2.16; Rh 1.33 2.31 -0.03; Rh 2.66 0.00 -0.03; Rh -2.66 0.00 -0.03; Rh -1.33 -2.31 -0.03; Rh 1.33 -2.31 -0.03; Rh -1.33 2.31 -0.03; Rh -1.35 -0.78 2.16; Rh 0.00 -1.54 -2.21; Rh -1.33 0.77 -2.21; Rh 1.34 0.77 -2.21; Rh 2.69 1.55 2.17; Rh -2.69 1.55 2.17; Rh 0.00 -3.11 2.17; Rh -2.69 -1.55 -2.22; Rh 2.69 -1.55 -2.22; Rh 0.00 3.11 -2.22; Rh 0.00 0.00 4.37; Rh 1.34 3.88 2.17; Rh 4.03 -0.78 2.17; Rh -4.03 -0.78 2.17; Rh 4.03 2.33 -0.03; Rh -4.03 2.33 -0.03; Rh 0.00 -4.65 -0.03; Rh -1.34 -3.88 -2.22; Rh -4.03 0.78 -2.22; Rh -2.69 3.10 -2.22; Rh 1.34 -3.88 -2.22; Rh 4.03 0.78 -2.22; Rh -1.34 -0.77 -4.41; Rh 1.34 -0.77 -4.41; Rh 0.00 1.55 -4.41; Rh -2.69 0.01 4.37; Rh -1.34 -2.33 4.37; Rh 2.69 0.01 4.37; Rh 1.35 2.33 4.37; Rh -1.35 2.33 4.37; Rh 1.34 -2.33 4.37; Rh -5.37 0.00 -0.03; Rh 5.37 0.00 -0.03; Rh 0.00 -3.11 -4.44; Rh -2.70 1.56 -4.44; Rh 2.70 1.56 -4.44; Rh 5.37 1.55 2.17; Rh -5.38 1.55 2.17; Rh -5.37 -1.55 -2.22; Rh -2.68 -3.10 -4.42; Rh -4.03 -0.77 -4.42; Rh 2.69 -3.10 -4.42; Rh -1.34 3.88 -4.42; Rh 4.03 -0.77 -4.41; Rh 1.35 3.88 -4.41; Rh -4.03 -2.32 4.37; Rh 0.00 4.65 4.37; Rh 4.03 -2.32 4.37; Rh 0.00 0.00 -6.61; Rh 0.00 -1.55 6.56; Rh -1.34 0.78 6.56; Rh 1.34 0.78 6.56; Rh -5.37 0.00 4.37; Rh 5.38 0.00 4.37; Rh 6.72 -0.78 2.17; Rh -1.34 -2.32 -6.62; Rh -2.68 0.00 -6.62; Rh 1.35 -2.32 -6.62; Rh -1.34 2.33 -6.62; Rh 2.69 0.00 -6.62; Rh 1.35 2.33 -6.62; Rh -2.69 -1.55 6.56; Rh 0.00 3.10 6.56; Rh 2.69 -1.55 6.56; Rh -4.03 0.78 6.56; Rh 4.03 0.78 6.56; Rh -4.03 -2.32 -6.62; Rh 4.03 -2.32 -6.62; Rh -5.37 0.00 -6.61; Rh 5.38 0.00 -6.61; Rh -5.37 -1.55 6.56; Rh 5.37 -1.55 6.56; Rh -1.34 -0.77 8.75; Rh 1.35 -0.77 8.75; Rh 0.00 1.55 8.75; Rh 0.01 -1.55 -8.80; Rh -1.34 0.78 -8.80; Rh 1.35 0.78 -8.80; Rh 0.00 -3.10 8.75; Rh -2.68 1.55 8.75; Rh 2.69 1.55 8.75; Rh -2.68 -1.55 -8.80; Rh 2.69 -1.55 -8.80; Rh 0.01 3.11 -8.80; Rh -6.72 0.77 6.56; Rh 6.72 0.77 6.56; Rh -2.69 -3.10 8.75; Rh -4.03 -0.77 8.75; Rh 4.03 -0.77 8.75; Rh -1.34 -3.88 -8.80; Rh -4.03 0.78 -8.80; Rh 1.35 -3.88 -8.80; Rh 4.04 0.78 -8.80; Rh -5.37 1.55 8.75; Rh -5.37 -1.55 -8.80; Rh -8.06 0.00 -6.62; Rh 5.38 -1.55 -8.80; Rh 0.00 0.00 10.95; Rh -6.72 -0.77 8.75; Rh 6.72 -0.77 8.75; Rh -1.34 -0.77 -11.00; Rh 1.35 -0.77 -11.00; Rh 0.01 1.56 -11.00; Rh -2.68 0.00 10.95; Rh -1.34 -2.32 10.95; Rh 1.35 -2.32 10.95; Rh -1.34 2.33 10.95; Rh 1.35 2.33 10.95; Rh 2.69 0.00 10.95; Rh 0.01 -3.10 -11.00; Rh -2.68 1.56 -11.00; Rh 2.70 1.56 -11.00; Rh -2.68 -3.10 -11.00; Rh -4.02 -0.77 -11.00; Rh 2.70 -3.10 -11.00; Rh 4.04 -0.77 -11.00; Rh -4.03 -2.32 10.95; Rh 0.00 -4.65 10.95; Rh 4.04 -2.32 10.95; Rh -5.37 0.00 10.95; Rh 5.38 0.00 10.95; Rh -6.71 -0.77 -11.00; Rh 6.73 -0.77 -11.00; Rh 0.00 -1.55 13.14; Rh -1.34 0.78 13.14; Rh 1.35 0.78 13.14; Rh -2.68 -1.55 13.14; Rh 2.69 -1.55 13.14; Rh 0.00 3.11 13.14; Rh -1.34 -3.88 13.14; Rh -4.03 0.78 13.14; Rh 1.35 -3.88 13.14; Rh 4.04 0.78 13.14; Rh -5.37 -1.55 13.14; Rh 5.38 -1.55 13.14"}, "run_times": ["relaxations with the learned potential PET-MAD, which propose the guest's sites, 3 runs (108 to 144 atoms): 92 to 205 s each on 16 vCPUs (AMD EPYC, Intel Xeon).", "r²SCAN relaxation, 8 runs (108 to 144 atoms): 100 to 527 s each on 8 vCPUs (AMD EPYC, AMD EPYC 9755).", "r²SCAN single point, with a search for lower electronic states, in the DFT code, 2 runs (108 to 144 atoms): 33 to 108 s each on one H200.", "r²SCAN single point, with a search for lower electronic states, in the DFT code, 3 runs (108 to 144 atoms): 361 to 1,281 s each on 16 vCPUs (AMD EPYC, Intel Xeon).", "PBEsol stresses of the perfect crystal, for its lattice, in the DFT code (1 atoms): 6 s on 16 vCPUs (AMD EPYC).", "PBEsol single point, with a search for lower electronic states, in the DFT code, 2 runs (108 atoms): 144 to 250 s each on 8 vCPUs (AMD EPYC).", "RPBE stresses of the perfect crystal, for its lattice, in the DFT code (1 atoms): 5 s on 16 vCPUs (AMD EPYC).", "RPBE single point, with a search for lower electronic states, in the DFT code, 2 runs (108 atoms): 247 to 373 s each on 8 vCPUs (AMD EPYC).", "r²SCAN single point, with a search for lower electronic states, in the DFT code (144 atoms): 61 s on one H100.", "PBEsol single point, with a search for lower electronic states, in the DFT code (144 atoms): 1,614 s on 16 vCPUs (Intel Xeon).", "PBEsol single point, with a search for lower electronic states, in the DFT code, 2 runs (144 atoms): 31 to 54 s each on one H200.", "RPBE single point, with a search for lower electronic states, in the DFT code (144 atoms): 561 s on 16 vCPUs (AMD EPYC).", "RPBE single point, with a search for lower electronic states, in the DFT code, 2 runs (144 atoms): 31 to 49 s each on one H200.", "r²SCAN relaxation, 3 runs (144 atoms): 736 to 3,983 s each on 16 vCPUs (AMD EPYC, Intel Xeon, Intel Xeon Platinum 8259CL).", "r²SCAN single point, with a search for lower electronic states, in the DFT code (144 atoms): 6,997 s on 32 vCPUs (Intel Xeon).", "PBEsol single point, with a search for lower electronic states, in the DFT code (144 atoms): 60 s on one H100.", "RPBE single point, with a search for lower electronic states, in the DFT code (144 atoms): 47 s on one H100."]}